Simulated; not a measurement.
{"series": "The size of a vacancy of Hf in crystals with a gap, at the charge -2", "what_changes": "the host", "about": "These values are gathered from the members' own records, and the series may have further members that aren't given here. A pair of members is compared in the methods that have both. The methods disagree on it if two put it in opposite orders, each by more than any stated margin, and it's otherwise too close to tell if one is within that margin. Signs are counted likewise. A percentage is null where the mean size is within the margin. Agreement between methods doesn't show that they're right.", "quantities": [{"quantity": "the relaxation volume with the Fermi level tied to the valence band's edge, in Å³", "methods_and_checks": ["Plane-wave PAW DFT, from supercells' stresses, with each method on its own lattice. Against measurements, and as a share of their mean size, HSE06 missed the volumes of 12 dopants in Si, Ge, GaAs and diamond by 20% on average, the pressure shifts of 16 levels in Si, Ge, GaAs and InP by 19%, and the traceless dipoles of 6 defects in Si and diamond by 26%, with every clear sign right. Most of those levels' shifts are largely the band's own. No other host was checked, and so no oxide or nitride."], "members": [{"member": "polar Hf0.5Zr0.5O2 with its cations ordered", "HSE06": 5.6, "DD-r²SCAN": 5.5, "r²SCAN": 5.4}, {"member": "polar orthorhombic HfO2", "HSE06": 5.9, "DD-r²SCAN": 5.7, "r²SCAN": 5.5}, {"member": "zircon-type HfSiO4", "HSE06": 8.1, "DD-r²SCAN": 6.6, "r²SCAN": 6.8}], "agreement": {"margin": 0.7, "all methods": {"on_each_member's_sign": {"agree": 3, "disagree": 0}, "on_each_pair's_order": {"agree": 2, "disagree": 0, "too_close_to_tell": 1}}, "DD-r²SCAN against HSE06": {"on_each_member's_sign": {"agree": 3, "disagree": 0}, "on_each_pair's_order": {"agree": 2, "disagree": 0, "too_close_to_tell": 1}, "mean_difference": -0.6, "mean_absolute_difference_as_percent_of_the_mean_size": 9.2, "mean_absolute_difference_in_changes_between_members_as_percent_of_their_mean_size": 56.0}, "r²SCAN against HSE06": {"on_each_member's_sign": {"agree": 3, "disagree": 0}, "on_each_pair's_order": {"agree": 2, "disagree": 0, "too_close_to_tell": 1}, "mean_difference": -0.633, "mean_absolute_difference_as_percent_of_the_mean_size": 9.7, "mean_absolute_difference_in_changes_between_members_as_percent_of_their_mean_size": 44.0}}}]}